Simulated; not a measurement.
{"material": "amorphous Si₇₃Al₂₇ oxide", "family": "silicate, aluminate and oxynitride glasses", "design": {"Al": 27, "Mg": 0, "Sr": 0, "La": 0, "Y": 0, "Sc": 0, "Ta": 0, "Ti": 0, "nitrogen": 0}, "nominal_atomic_percent": {"Si": 25.48, "Al": 9.42, "O": 65.1}, "method": "One small cell of this glass, which a learned potential quenched from the melt. r²SCAN in the DFT code relaxed the atoms without spin, in a cell whose volume the potential had set, and HSE06 was run on the result. A gap lies between a cell's highest filled and lowest empty levels at Γ, so tail and defect states count. The formation energy is from the elements' crystals and O₂ and N₂ molecules, with no correction. The quench is many orders of magnitude faster than any real melt's, and the glass has no hydrogen or pores, so a deposited film may be denser or lighter. This composition may crystallise or unmix when it is really melted.", "check_against_measurements": "None of these values has been checked against measurements.", "atoms_in_the_cell": {"Al": 8, "O": 54, "Si": 21}, "shows_crystalline_order": false, "formation_energy_ev_per_atom": -2.934, "r2scan_gap_ev": 5.12, "hse06_gap_ev": 6.231, "relaxation": {"converged": true, "steps": 5, "energy_change_ev": -0.096, "largest_force_left_ev_per_angstrom": 0.056}, "structure_from_the_learned_potential": {"cubic_cell_side_angstrom": 10.64, "positions_angstrom": {"Al": [[3.449, 8.313, 1.431], [0.85, 4.233, 8.801], [9.788, 4.046, 6.3], [0.404, 1.378, 10.123], [2.992, 2.306, 10.337], [1.37, 8.975, 3.102], [3.728, 6.997, 4.27], [7.258, 6.368, 0.424]], "O": [[7.894, 9.281, 1.212], [9.998, 0.378, 5.521], [10.35, 8.805, 2.469], [6.672, 4.679, 3.393], [5.06, 8.84, 1.113], [0.538, 7.989, 10.302], [7.161, 3.214, 9.7], [3.39, 5.626, 3.263], [9.719, 5.732, 6.085], [1.646, 1.679, 0.89], [3.327, 2.708, 7.302], [1.471, 2.732, 9.437], [5.456, 6.995, 4.243], [6.337, 2.903, 1.482], [9.476, 8.388, 5.622], [4.78, 9.219, 6.272], [5.209, 7.286, 7.959], [10.212, 10.486, 0.688], [3.712, 1.036, 9.418], [8.635, 0.172, 3.142], [0.487, 9.388, 7.307], [4.505, 3.172, 3.44], [6.263, 9.842, 3.157], [1.253, 10.381, 9.546], [1.17, 9.384, 4.735], [6.822, 7.185, 2.094], [2.872, 7.079, 0.404], [2.757, 4.12, 5.211], [0.398, 1.386, 3.191], [9.843, 2.984, 4.948], [0.647, 5.653, 0.867], [2.615, 0.279, 7.263], [7.288, 7.395, 9.668], [8.648, 5.517, 1.044], [2.966, 8.167, 3.148], [10.302, 3.317, 1.487], [4.363, 3.314, 10.479], [1.996, 9.497, 1.372], [5.994, 5.25, 0.246], [9.837, 4.276, 9.721], [3.306, 7.119, 5.952], [1.533, 5.75, 9.118], [1.993, 3.475, 2.768], [9.466, 1.77, 9.544], [7.015, 10.578, 5.486], [0.86, 3.861, 7.064], [8.03, 6.686, 4.377], [6.754, 1.897, 3.793], [2.907, 8.548, 8.181], [1.512, 1.866, 5.5], [5.292, 0.897, 7.253], [8.762, 3.438, 7.555], [7.682, 7.061, 7.039], [6.823, 9.384, 7.886]], "Si": [[1.475, 6.614, 10.457], [0.812, 9.449, 0.249], [8.744, 6.962, 5.815], [0.922, 2.489, 2.14], [6.771, 7.756, 8.194], [7.18, 0.333, 3.918], [6.082, 3.182, 3.047], [3.818, 1.228, 7.835], [6.022, 10.18, 6.708], [4.028, 7.99, 7.077], [1.848, 9.759, 8.044], [9.231, 9.859, 1.956], [6.706, 6.304, 3.576], [2.139, 3.115, 6.278], [6.454, 8.856, 1.885], [8.664, 3.085, 9.101], [5.916, 3.672, 0.097], [3.191, 4.111, 3.645], [9.979, 4.742, 0.728], [10.6, 9.519, 5.768], [0.056, 1.642, 4.789]]}}, "structure_relaxed_by_dft": {"cubic_cell_side_angstrom": 10.64, "positions_angstrom": {"Al": [[3.459, 8.294, 1.43], [0.856, 4.258, 8.77], [9.77, 4.043, 6.286], [0.422, 1.414, 10.103], [3.025, 2.331, 10.324], [1.362, 8.948, 3.107], [3.729, 6.991, 4.29], [7.273, 6.373, 0.425]], "O": [[7.894, 9.268, 1.227], [10.002, 0.366, 5.501], [10.333, 8.795, 2.499], [6.645, 4.692, 3.403], [5.071, 8.822, 1.114], [0.549, 7.982, 10.29], [7.184, 3.246, 9.718], [3.406, 5.625, 3.267], [9.71, 5.736, 6.098], [1.656, 1.689, 0.887], [3.317, 2.701, 7.305], [1.494, 2.767, 9.438], [5.455, 7.034, 4.238], [6.364, 2.904, 1.493], [9.433, 8.392, 5.648], [4.756, 9.22, 6.292], [5.193, 7.296, 7.986], [10.207, 10.47, 0.697], [3.717, 1.045, 9.416], [8.619, 0.164, 3.148], [0.468, 9.4, 7.305], [4.508, 3.167, 3.424], [6.248, 9.853, 3.155], [1.239, 10.393, 9.543], [1.16, 9.316, 4.752], [6.83, 7.182, 2.096], [2.894, 7.066, 0.389], [2.771, 4.119, 5.207], [0.405, 1.396, 3.19], [9.83, 2.977, 4.934], [0.686, 5.638, 0.838], [2.615, 0.275, 7.262], [7.301, 7.395, 9.668], [8.672, 5.515, 1.026], [2.963, 8.156, 3.144], [10.321, 3.328, 1.479], [4.386, 3.332, 10.512], [1.98, 9.471, 1.366], [5.997, 5.265, 0.282], [9.855, 4.288, 9.698], [3.289, 7.112, 5.966], [1.559, 5.776, 9.07], [2.015, 3.48, 2.756], [9.479, 1.775, 9.543], [7.001, 10.57, 5.485], [0.855, 3.856, 7.044], [8.023, 6.684, 4.385], [6.747, 1.904, 3.806], [2.879, 8.536, 8.186], [1.508, 1.867, 5.483], [5.287, 0.9, 7.256], [8.759, 3.427, 7.55], [7.64, 7.035, 7.041], [6.817, 9.379, 7.877]], "Si": [[1.501, 6.609, 10.434], [0.8, 9.444, 0.233], [8.711, 6.952, 5.833], [0.936, 2.504, 2.14], [6.757, 7.757, 8.201], [7.159, 0.34, 3.923], [6.086, 3.19, 3.048], [3.813, 1.226, 7.829], [6.003, 10.175, 6.713], [4.019, 7.978, 7.089], [1.841, 9.754, 8.029], [9.224, 9.843, 1.975], [6.694, 6.31, 3.587], [2.146, 3.114, 6.269], [6.453, 8.847, 1.903], [8.667, 3.097, 9.096], [5.943, 3.691, 0.124], [3.212, 4.116, 3.646], [9.998, 4.741, 0.703], [10.578, 9.501, 5.768], [0.052, 1.642, 4.787]]}}, "run_times": ["a learned potential's quench at 7 K/ps in LAMMPS, 4 melts to a run, 4 runs (401 atoms): 2,966 to 3,001 s each on 4 vCPUs (AMD EPYC).", "a learned potential's quench of 6 small cells in LAMMPS (80 atoms): 197 s on 4 vCPUs (Intel Xeon).", "r²SCAN relaxation, 6 runs (78 to 83 atoms): 14 to 41 s each on 16 vCPUs (AMD EPYC, Intel Xeon).", "r²SCAN single point, 6 runs (78 to 83 atoms): 5 to 10 s each on 16 vCPUs (AMD EPYC).", "HSE06 single point, 6 runs (78 to 83 atoms): 11 to 22 s each on 16 vCPUs (AMD EPYC, Intel Xeon)."]}